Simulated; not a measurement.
{"reaction": "SiF4 + HN(CH3)2 → SiF3N(CH3)2 + HF", "what": "Protolysis in the gas: the N(CH3)2 of HN(CH3)2 takes the place of F on Si, and that leaves with its H.", "about": "One reaction of two uncharged molecules in the gas. The first is a precursor for atomic layer or chemical vapour deposition, a fragment of one or the product of its earlier exchanges, and the other a co-reactant, etchant, by-product or radical that it may meet. Such reactions run where doses overlap, and are only analogues of those on a surface. The reaction was listed by rule, so the same pair may react faster in another way, and its molecules may never have been made. Each is taken as a monomer, though some, such as BH3 and many of Al's, dimerise. Formulas show which atoms are joined, and no multiple bonds.", "method": {"program": "PySCF 2.15.1, in Gaussian basis sets with density fitting. Elements beyond Kr have scalar-relativistic core potentials, and lighter ones no relativity.", "search": "The learned potential OrbMol-v2 searched each molecule's shapes, conformers and spins. It sought the path from random guesses with the bonds half made, and by drawing the free molecules together, and followed each saddle down on both sides. Isomers of one complex are taken to interconvert freely.", "structures": "The lowest few forms of each molecule and the lowest path's saddles were relaxed in ωB97X-D3(BJ), in def2-TZVP with def2-SVP on C and H. So were that path's intermediates, and the reactants' complex and the deepest one where the potential binds them by over 34 kJ/mol, in one whole spin. That functional also gave the harmonic vibrations (by finite differences), the dipoles, the Mayer bond orders and the Hirshfeld charges, whose free atoms are spherical, spin-restricted Hartree–Fock ones.", "energies": "Single points on those structures in def2-TZVPD, with no counterpoise correction. ωB97M-V is the main method, and each molecule has the spin that is lowest in it. Open shells are unrestricted, and so is a singlet saddle, pair's complex or molecule with a partly filled d shell, where ωB97X-D3(BJ) finds that lower. Those states were tested for stability only in that functional, from which the others start. The d⁰ molecules of Cr, Ru and Os were tested too, unless a doubt says otherwise, but are taken as open shells only where all four functionals prefer that by 8 kJ/mol or more, since exact exchange favours it. Other singlet molecules are restricted and untested. r²SCAN has no exact exchange, and usually puts barriers too low. Spin–orbit coupling is left out, but for the levels of free O, OH and halogen atoms, which are from separate first-order PBE0 runs in our DFT code.", "CCSD(T)": "On restricted Hartree–Fock orbitals with a frozen core, in def2-TZVPP, plus MP2's change on going to def2-QZVPP. It isn't extrapolated to a complete basis. Transition metals' outer s and p shells, and the d shells of Ga to Br and In to I, are correlated in these valence bases with no counterpoise correction, which overbinds their saddles and complexes (by up to 26 kJ/mol, or 39%, in a few tests in MP2).", "thermal_terms": "Ideal gases at 1 bar, of rigid rotors with unscaled harmonic vibrations, each in one conformer. The entropy of modes under about 100 cm⁻¹ is damped by Grimme's formula. All the methods share these terms.", "rates": "Transition-state theory from the free reactants over each saddle, with Eckart's tunnelling. That is in series with their meeting, as hard spheres 5 Å across, and with the products' parting, by detailed balance with such a meeting (or for a single product, with its falling apart at kT/h). They're forward rates, in the limit of high pressure, with any complex in a steady state. An error of 10 kJ/mol changes one eightfold at 300 °C. The shared entropies' error can be tenfold too, and isn't in the spread."}, "known_errors": ["Against measurements on small molecules, ωB97M-V missed three of our five marks. Its reaction enthalpies are off by 7 kJ/mol on average (8%) in 27 cases with no transition metal, which passed, and by 20 (24%) in 14 with one, which missed. Its 16 rates of abstraction are off threefold on average, which passed. Its 12 other rates are off twentyfold, and their changes between like cases by 106%, which missed. The worst are its only two of transition metals: Ti(NMe2)4 with NH3 is ten million times too slow, for no known reason, and Fe(CO)4 with H2, which changes spin, 20,000 times too fast. Its 20 activation energies are off by 7 kJ/mol (42%), which missed. In that order CCSD(T), which lacks that Ti case, is off by 6%, 16%, elevenfold, eightfold and 21%. Four more cases have no calculated rate. Nearly all the rates are of silanes and germanes, and none is of Mo, W, Ru, Rh or Ir, nor of an exchange between centres, a silylation, an addition to an oxo or a transfer of O.", "In 47 random cases with a rate, most of them small, a separate search from other random starts gave one over ten times higher in 1 (2%), by 300,000 times, and over ten times lower in 2.", "DFT refines only the potential's lowest saddle for a stage, unless that fails. "], "molecules": {"SiF4": {"spin": "singlet", "reacting_bonds": ["Si–F 1.57 Å, order 1.20"], "charges_e": ["Si +0.69"], "dipole_D": 0.0, "symmetry_number": 12}, "HN(CH3)2": {"spin": "singlet", "reacting_bonds": ["H–N 1.01 Å, order 0.98"], "dipole_D": 1.07, "symmetry_number": 1}, "SiF3N(CH3)2": {"spin": "singlet", "reacting_bonds": ["Si–N 1.67 Å, order 1.26"], "charges_e": ["Si +0.60"], "dipole_D": 2.97, "symmetry_number": 2}, "HF": {"spin": "singlet", "reacting_bonds": ["H–F 0.93 Å, order 0.97"], "dipole_D": 1.9, "symmetry_number": 1}}, "reaction_enthalpy_at_298_K_kJ_mol": {"ωB97M-V": 62.5, "PW6B95-D3(BJ)": 63.8, "PBE0-D3(BJ)": 59.7, "r²SCAN-D4": 69.1, "CCSD(T)": 66.9, "range": "9.4 kJ/mol, 15% of their mean size", "signs": "agree"}, "of_which_zero_point_kJ_mol": -8.3, "reaction_entropy_at_298_K_J_mol_K": -6.4, "ωB97M-V_reaction_free_energy_at_1_bar_kJ_mol": {"100 °C": 65.3, "200 °C": 66.2, "300 °C": 67.0, "400 °C": 67.7}, "paths": [{"whole_spin": "singlet", "tries": 128, "path": "The lowest found. A lower one may exist.", "stages": [{"saddle_between": "the reactants' complex and the products' complex, by descents on the potential, whose saddle is like this one", "imaginary_mode_cm-1": "660i", "enthalpy_over_the_free_reactants_at_298_K_kJ_mol": {"ωB97M-V": 80.2, "PW6B95-D3(BJ)": 86.7, "PBE0-D3(BJ)": 75.3, "r²SCAN-D4": 73.5, "CCSD(T)": 94.5, "range": "21.0 kJ/mol, 26% of their mean size", "signs": "agree"}, "of_which_zero_point_kJ_mol": -5.0, "entropy_at_298_K_J_mol_K": -159.7, "parting": ["Si–F 2.19 Å, order 0.36", "H–N 1.29 Å, order 0.43"], "forming": ["Si–N 1.79 Å, order 0.94", "H–F 1.14 Å, order 0.52"], "charge_on_the_first_reactants_atoms_e": -0.26, "structure_Å": "F 0.00 0.00 0.00; Si -1.47 -0.36 -0.54; F -3.58 -0.55 -1.08; F -1.26 -0.26 -2.10; F -1.69 -1.79 0.09; C -2.10 2.29 -0.33; H -1.10 2.61 0.01; H -2.12 2.28 -1.43; H -2.85 3.02 0.03; N -2.43 0.95 0.19; H -3.39 0.35 -0.41; C -2.48 0.91 1.67; H -3.23 1.63 2.03; H -1.50 1.16 2.10; H -2.77 -0.10 1.99"}], "lowest_complexes_found": [{"what": "the reactants' complex", "enthalpy_over_the_free_reactants_at_298_K_kJ_mol": {"ωB97M-V": -56.4, "PW6B95-D3(BJ)": -54.2, "PBE0-D3(BJ)": -53.7, "r²SCAN-D4": -57.4, "range": "3.7 kJ/mol, 7% of their mean size", "signs": "agree"}, "entropy_at_298_K_J_mol_K": -161.7, "parting": ["Si–F 1.61 Å, order 1.06", "H–N 1.02 Å, order 0.94"], "forming": ["Si–N 2.07 Å, order 0.62", "H–F 2.53 Å, order 0.00"], "charge_on_the_first_reactants_atoms_e": -0.31}]}], "rates": {"°C": [100, 200, 300, 400], "log10_rate_constant_cm3_per_molecule_and_s": {"ωB97M-V": [-25.9, -23.4, -21.7, -20.5], "PW6B95-D3(BJ)": [-26.8, -24.1, -22.3, -21.0], "PBE0-D3(BJ)": [-25.2, -22.9, -21.3, -20.2], "r²SCAN-D4": [-25.0, -22.7, -21.1, -20.0], "CCSD(T)": [-27.9, -25.0, -23.1, -21.7], "range": [2.9, 2.3, 2.0, 1.7]}, "ωB97M-V_log10_chance_per_collision": [-16.5, -14.1, -12.4, -11.3], "ωB97M-V_limited_at_300_°C_by": "a saddle", "ωB97M-V_tunnelling_factor_at_the_highest_saddle": [1.3, 1.2, 1.1, 1.1]}, "run_times": ["search over shapes, conformers and spins, with the learned potential OrbMol-v2, 4 runs (2 to 13 atoms): 12 to 26 s each on 4 vCPUs (AMD EPYC).", "ωB97X-D3(BJ) relaxations and vibrations, and single points in four functionals, in PySCF, 2 runs (5 to 13 atoms): 58 to 467 s each on 8 vCPUs (AMD EPYC, Intel Xeon).", "ωB97X-D3(BJ) relaxations and vibrations, and single points in four functionals, in PySCF, 2 runs (2 to 10 atoms): 10 to 95 s each on 4 vCPUs (AMD EPYC).", "search for a reaction's path, with the learned potential OrbMol-v2, 2 runs (15 atoms): 208 to 258 s each on 16 vCPUs (Intel Xeon).", "ωB97X-D3(BJ) saddle search and vibrations, and single points in four functionals, in PySCF (15 atoms): 620 s on 8 vCPUs (AMD EPYC).", "ωB97X-D3(BJ) relaxation of a complex, its vibrations, and single points in four functionals, in PySCF (15 atoms): 800 s on 8 vCPUs (AMD EPYC).", "CCSD(T) in a triple-zeta basis, and MP2 in that and a quadruple-zeta one, in PySCF, 2 runs (13 to 15 atoms): 1,583 to 2,743 s each on 16 vCPUs (Intel Xeon).", "CCSD(T) in a triple-zeta basis, and MP2 in that and a quadruple-zeta one, in PySCF (5 atoms): 86 s on 8 vCPUs (AMD EPYC).", "CCSD(T) in a triple-zeta basis, and MP2 in that and a quadruple-zeta one, in PySCF, 2 runs (2 to 10 atoms): 4 to 91 s each on 4 vCPUs (AMD EPYC)."]}